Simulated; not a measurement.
{"formula": "Cs4KAt5", "space_group": "I4/mmm", "property": "Bader charges", "method": {"name": "r²SCAN+rVV10, with Bader's analysis of the density", "program": "our DFT code", "known_error": "In our tests on over 100 crystals, our DFT code's and VASP's mean charges of an element differed by 0.01 e in the median, and by about 0.3 e at most, in perchlorates, where our DFT code's match a calculation with all the electrons."}, "notes": ["A Bader charge is not an oxidation state: in a salt it's usually smaller, and in an alloy it also counts how the atoms share the space.", "Our own script averages the atoms' charges, and gives any maximum of the density on a bond between two like atoms of a non-metal or metalloid to those atoms.", "The values leave out spin–orbit coupling.", "The remaining notes are on the crystal's structure and ground state.", "Nearly all the compounds of At from which the hull is built are copies of like elements' compounds, so a missing competing phase is likelier than usual.", "Spin–orbit coupling, left out unless a result names it, is strong in At. In our r²SCAN tests it raised four astatides' formation energies by 0.2 eV per At atom, lowered KAtF₄'s by as much, and narrowed the astatides' gaps by up to 0.9 eV.", "The gap in r²SCAN+rVV10 is typically 20 to 30% too narrow, by our tests.", "With spin–orbit coupling a gap in r²SCAN+rVV10 is usually too narrow, so it needn't be nearer the real one than the gap without."], "structure": {"cell": {"a": 5.472, "c": 38.496}, "sites": [["Cs", "4e", 0, 0, 0.1977], ["Cs", "4e", 0, 0, 0.401], ["K", "2a", 0, 0, 0], ["At", "2b", 0, 0, 0.5], ["At", "4e", 0, 0, 0.0949], ["At", "4e", 0, 0, 0.2994]], "relaxed_in": "r²SCAN+rVV10", "starting_structure": "a guess, made by putting other elements into another crystal's structure, with its cell estimated from like compounds, by learned potentials and a fit to DFT's volumes"}, "values": {"mean_charges_e": {"Cs": 0.79, "K": 0.85, "At": -0.8}, "mean_basin_volumes_Å3": {"Cs": 42.5, "K": 26.6, "At": 71.3}}, "ground_state": {"method": "r²SCAN+rVV10", "program": "our DFT code", "energy_above_hull_meV_per_atom": 46, "magnetic_order": "none"}, "notes_on_the_results": {"notes": ["The basins leave out 4% of the cell, where the density is under 0.001 electrons per bohr³."]}, "run_times": {"this_property": ["Our DFT code, r²SCAN+rVV10 single point with Bader charges (10 atoms, 81 k-points): 61 s on 4 vCPUs (Intel Xeon)."]}}